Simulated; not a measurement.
{"material": "R-3m PtCoO₂(0001) on R-3m CaUO₄(01-12)", "family": "metals on semiconductors and insulators", "design": {"substrate": "CaUO4", "film": "PtCoO2", "fit": 1}, "method": "One abrupt interface between two stoichiometric slabs in vacuum, at 0 K, with the film strained to the substrate. Indices are on the axes of each space group's standard setting. Each crystal was relaxed beforehand in r²SCAN+rVV10 in VASP. The learned potential PET-MAD ranked its faces and endings, and with D3 chose the arrangement, and but for magnetic metals and some other magnets set the film's thinning and inner displacements and each slab's far face, which DFT holds as they are. r²SCAN+rVV10 in our DFT code (PAW, 480 eV, dipole correction) relaxed up to 6 Å on each side of the interface, and the same atoms of each slab alone, for up to three pairs of endings. The values are those of the pair with the highest work of separation less the cost of its two cuts, which is the potential's less what the bare slabs gain in DFT. Band edges are those of the unstrained bulk crystals in HSE06, plus any spin–orbit shift from r²SCAN in VASP, lined up by the atoms' potentials in each slab's middle, and followed to the interface along any field there.", "check_against_measurements": {"summary": "The barriers were compared with published measurements on 249 pairs, whatever face was measured and with a pair's two barriers related by its measured gap, and were 0.45 eV off for electrons and 0.53 for holes (root mean square), with the largest misses on wide gaps. Their differences between two substrates under one metal beat predicting none, though for electrons only narrowly without the gaps of over 5 eV, but those between two metals on one substrate didn't: they were 0.44 eV off against 0.38, though 70% of those measured at 0.2 eV or more had the right sign. The works were compared with those of 62 pairs, mostly from liquid drops on ceramics or glass and then raised by 28% (the median by which the solid metals' calculated surface energies exceed their liquids' measured surface tensions), and were 0.76 J/m² too high on average, most of all on nitrides, SiC and diamond, and their differences were worse than predicting none (1.04 against 0.54 J/m²). The dipole is unchecked. Where two metals' barriers were calculated to differ by 0.65 eV or more, the measured difference was typically a third of that, so a ranking of metals is the calculation's, and may not hold in real contacts. The 25 electron barriers that were calculated at 0.6 eV or less, with 1.5 eV or more for holes, were 0.5 eV too low on average. About a fifth of the library was added after this comparison: most of its magnets, ordered alloys and semimetals, every crystal of over 24 atoms, and those with Pr, Nd or a noble gas. Eleven electron barriers with those metals, seven of them Cr's, were then 0.77 eV off, or 0.43 without Cr on BN, which was 2.2 eV too low. Three more were stopped unfinished.", "properties": {"electron barrier": {"bar": "missed, with an error in a change of substrate of 0.63 eV, against a bar of 0.40 and 1.31 for predicting no change", "least_change_taken_as_resolved": "0.65 eV"}, "hole barrier": {"bar": "missed, with an error in a change of substrate of 0.80 eV, against a bar of 0.40 and 1.71 for predicting no change", "least_change_taken_as_resolved": "0.8 eV"}}, "failed": {"a barrier's change between two metals on one substrate": "an error of 0.44 eV, against a bar of 0.40 and 0.38 for predicting no change", "work of separation": "an error in a change of 1.04 J/m², against a bar of 0.45 and 0.54 for predicting no change"}}, "known_limit": "Against measurements of liquid metals on crystals with a gap, this method's works of separation did worse than predicting no change. They are those of ideal, clean faces, and can be many times the measured ones, above all on diamond, SiC and nitrides.", "warnings": ["Nothing tests how far the two crystals would react in time, or whether this interface could be grown. Other faces, endings or oxygen contents can give very different values."], "caution": "Some of these results are doubtful; see the notes after them.", "substrate": {"formula": "CaUO4", "space_group": "R-3m", "lattice_lengths_A": [3.857, 3.857, 17.635], "face": "(01-12)", "cells_in_the_ending": 1, "outer_planes_before_relaxing": "O₂, CaU at 0.9 Å, O₂ at 1.6 Å", "on_the_relaxed_bare_face": "each element's outermost atom lies at a depth of 0.0 Å for O, 0.9 Å for U and 0.9 Å for Ca", "hse06_gap_eV": 3.59, "r2scan_rvv10_gap_without_spin_orbit_coupling_eV": 2.54, "spin_orbit_coupling_included": true, "bare_ionisation_energy_eV": 7.54, "bare_electron_affinity_eV": 3.95}, "film": {"formula": "PtCoO2", "space_group": "R-3m", "lattice_lengths_A": [2.815, 2.815, 17.819], "face": "(0001)", "cells_in_the_ending": 1, "outer_planes_before_relaxing": "Pt, O at 2.0 Å, Co at 3.0 Å", "on_the_relaxed_bare_face": "each element's outermost atom lies at a depth of 0.0 Å for Pt, 2.0 Å for O and 3.0 Å for Co", "note": "The lattice lengths are the unstrained crystal's, and the bare levels the strained film's.", "bare_work_function_eV": 5.22}, "fit": "7 cells of PtCoO₂(0001) on 2 of CaUO₄(01-12), with [41-50] along [20-2-1], in 48.5 Å² and 128 atoms; the film is strained by +3.6% and −2.5% in the plane and +0.1% along its normal", "values": {"electron_barrier_eV": 0.5, "hole_barrier_eV": 3.09, "work_of_separation_J_per_m2": 2.39, "shortest_distance_across_A": 1.99, "interface_dipole_eV": 0.76}, "standard_errors": {}, "definitions": {"electron_barrier_eV": "The substrate's conduction edge less the Fermi level.", "hole_barrier_eV": "The Fermi level less the substrate's valence edge.", "work_of_separation_J_per_m2": "The energy to part the interface into two relaxed slabs, with the film still strained.", "shortest_distance_across_A": "The shortest distance between an atom of the substrate and one of the film.", "interface_dipole_eV": "How far joining raises the film's levels against the substrate's, from where a common vacuum level puts them."}, "search": ["the learned potential PET-MAD, with D3's dispersion, relaxed 32 placings of 2 pairs of endings, and has a work of separation of 2.44 J/m² for this one", "CaUO₄ ends, before relaxing and in one cell of its face, in O₂, CaU at 0.9 Å, O₂ at 1.6 Å", "PtCoO₂ ends, before relaxing and in one cell of its face, in Pt, O at 2.0 Å, Co at 3.0 Å"], "other_endings": [], "bonding": "shortest distance across 1.99 Å (Pt–O, the film's atom first); contacts within 1.17 times their covalent radii and 0.7 Å of both atoms' shortest: Pt–O 8.2 per nm² at 1.99–2.09 Å, Pt–U 2.1 per nm² at 2.68 Å, Pt–Ca 4.1 per nm² at 3.17–3.41 Å", "structure": {"cell_A": [[3.857, 6.286, 0.0], [-3.857, 6.286, 0.0], [0.0, 0.0, 43.2]], "symbols": "O O Ca U O O O O Ca U O O O O Ca U O O O O Ca U O O O O Ca U O O O O Ca U O O O O Ca U O O O O Ca U O O O O Ca U O O O O Ca U O O O O Ca U O O O O Ca U O O O Co O Pt O Co O Pt O Co O Pt O Co O Pt O Co O Pt O Co O Pt O Co O Pt O Co O Pt O Co O Pt O Co O Pt O Co O Pt O Co O Pt O Co O Pt O Co O Pt", "substrate_atoms": 72, "positions_from_the_learned_potential_A": [[-1.92, 8.9, 7.02], [-0.0, 5.2, 7.13], [-1.93, 6.61, 7.9], [-0.01, 3.44, 7.91], [0.0, 1.59, 8.6], [1.92, 4.39, 8.77], [-0.0, 3.75, 10.19], [-1.93, 6.51, 10.31], [-0.0, 1.53, 11.03], [1.92, 4.67, 11.02], [-1.93, 9.12, 11.73], [-0.0, 11.86, 11.87], [1.93, 5.0, 13.28], [0.0, 1.44, 13.44], [-1.93, 9.02, 14.14], [0.0, 5.88, 14.14], [0.0, 4.04, 14.84], [-1.93, 6.76, 15.0], [0.0, 6.18, 16.4], [-1.93, 8.91, 16.56], [0.0, 3.92, 17.26], [-1.93, 7.06, 17.26], [1.93, 5.22, 17.96], [-0.0, 7.94, 18.12], [-1.93, 7.36, 19.56], [-0.03, 3.81, 19.7], [1.93, 5.12, 20.33], [-0.0, 1.96, 20.37], [0.03, 0.13, 21.1], [-1.9, 9.15, 21.24], [-0.01, 2.32, 22.7], [1.96, 5.07, 22.65], [-3.81, 6.3, 23.46], [1.93, 3.26, 23.43], [-2.13, 7.78, 24.45], [-0.2, 10.44, 24.43], [1.94, 8.9, 7.02], [-0.0, 11.49, 7.13], [1.93, 6.61, 7.9], [-0.01, 9.72, 7.91], [0.0, 7.88, 8.6], [-1.93, 4.39, 8.77], [-0.0, 10.04, 10.19], [1.93, 6.51, 10.31], [-0.0, 7.82, 11.03], [-1.93, 4.67, 11.02], [1.93, 9.12, 11.73], [-0.0, 5.58, 11.87], [-1.93, 5.0, 13.28], [0.0, 7.72, 13.44], [1.93, 9.02, 14.14], [0.0, 12.16, 14.14], [0.0, 10.32, 14.84], [1.93, 6.76, 15.0], [0.0, 12.47, 16.4], [1.93, 8.91, 16.56], [0.0, 10.21, 17.26], [1.93, 7.06, 17.26], [-1.93, 5.22, 17.96], [-0.0, 1.66, 18.12], [1.93, 7.37, 19.59], [0.01, 10.09, 19.69], [-1.93, 5.1, 20.41], [-0.01, 8.24, 20.37], [-0.02, 6.41, 21.1], [1.88, 9.16, 21.34], [-0.03, 8.49, 22.82], [-1.92, 5.01, 22.94], [0.03, 6.28, 23.48], [1.93, 9.39, 23.56], [2.06, 7.33, 24.36], [0.22, 4.21, 24.43], [1.65, 3.72, 36.18], [-0.57, 10.29, 35.31], [1.06, 10.57, 34.32], [1.06, 10.57, 32.35], [1.06, 10.59, 30.35], [1.59, 3.68, 29.37], [-0.64, 10.25, 28.41], [-0.54, 10.35, 26.39], [-0.01, 11.8, 36.18], [-2.22, 5.8, 35.31], [-0.59, 6.08, 34.32], [-0.59, 6.08, 32.35], [-0.58, 6.09, 30.35], [-0.07, 11.76, 29.37], [-2.28, 5.75, 28.47], [-2.15, 5.71, 26.43], [1.1, 6.41, 36.18], [2.74, 6.7, 35.31], [-3.35, 6.98, 34.32], [-3.35, 6.98, 32.35], [-3.35, 6.98, 30.34], [1.04, 6.37, 29.37], [2.67, 6.65, 28.36], [2.51, 6.81, 26.31], [-0.56, 1.92, 36.18], [1.09, 2.21, 35.31], [-1.14, 8.78, 34.32], [-1.14, 8.78, 32.35], [-1.15, 8.79, 30.34], [-0.62, 1.88, 29.37], [1.01, 2.16, 28.4], [1.21, 2.01, 26.4], [0.55, 9.1, 36.18], [-1.67, 3.11, 35.31], [-0.04, 3.39, 34.32], [-0.04, 3.39, 32.35], [-0.03, 3.39, 30.34], [0.49, 9.07, 29.4], [-1.74, 3.07, 28.49], [-1.83, 3.12, 26.3], [-1.11, 4.61, 36.18], [0.53, 4.9, 35.31], [2.16, 5.18, 34.32], [2.16, 5.19, 32.35], [2.16, 5.19, 30.33], [-1.16, 4.57, 29.4], [0.47, 4.85, 28.39], [0.42, 4.66, 26.37], [-1.66, 7.31, 36.18], [-0.02, 7.6, 35.31], [1.61, 7.88, 34.32], [1.61, 7.88, 32.35], [1.62, 7.87, 30.34], [-1.72, 7.27, 29.4], [-0.08, 7.56, 28.48], [-0.05, 7.55, 26.43]], "relaxed_positions_A": [[-1.92, 8.9, 7.02], [-0.0, 5.2, 7.13], [-1.93, 6.61, 7.9], [-0.01, 3.44, 7.91], [0.0, 1.59, 8.6], [1.92, 4.39, 8.77], [-0.0, 3.75, 10.19], [-1.93, 6.51, 10.31], [-0.0, 1.53, 11.03], [1.92, 4.67, 11.02], [-1.93, 9.12, 11.73], [0.0, 11.86, 11.87], [1.93, 5.0, 13.28], [0.0, 1.44, 13.44], [-1.93, 9.02, 14.14], [0.0, 5.88, 14.14], [0.0, 4.04, 14.84], [-1.93, 6.76, 15.0], [0.0, 6.18, 16.4], [-1.93, 8.91, 16.56], [0.0, 3.92, 17.26], [-1.93, 7.06, 17.26], [1.93, 5.22, 17.96], [0.0, 7.94, 18.12], [-1.93, 7.36, 19.54], [-0.03, 3.8, 19.7], [1.94, 5.11, 20.34], [0.0, 1.96, 20.38], [0.02, 0.13, 21.09], [-1.92, 9.14, 21.23], [0.01, 2.31, 22.68], [1.96, 5.04, 22.67], [-3.81, 6.27, 23.46], [1.93, 3.23, 23.44], [-2.12, 7.73, 24.43], [-0.15, 10.4, 24.39], [1.94, 8.9, 7.02], [-0.0, 11.49, 7.13], [1.93, 6.61, 7.9], [-0.01, 9.72, 7.91], [0.0, 7.88, 8.6], [-1.93, 4.39, 8.77], [-0.0, 10.04, 10.19], [1.93, 6.51, 10.31], [-0.0, 7.82, 11.03], [-1.93, 4.67, 11.02], [1.93, 9.12, 11.73], [0.0, 5.58, 11.87], [-1.93, 5.0, 13.28], [0.0, 7.72, 13.44], [1.93, 9.02, 14.14], [0.0, 12.16, 14.14], [0.0, 10.32, 14.84], [1.93, 6.76, 15.0], [0.0, 12.47, 16.4], [1.93, 8.91, 16.56], [0.0, 10.21, 17.26], [1.93, 7.06, 17.26], [-1.93, 5.22, 17.96], [0.0, 1.66, 18.12], [1.93, 7.38, 19.55], [0.02, 10.09, 19.7], [-1.93, 5.1, 20.42], [-0.0, 8.24, 20.39], [-0.01, 6.4, 21.08], [1.9, 9.11, 21.34], [-0.03, 8.49, 22.76], [-1.92, 4.98, 22.87], [0.03, 6.27, 23.47], [1.95, 9.37, 23.57], [2.06, 7.34, 24.31], [0.18, 4.18, 24.39], [1.64, 3.7, 36.14], [-0.58, 10.27, 35.27], [1.05, 10.56, 34.28], [1.05, 10.56, 32.31], [1.05, 10.57, 30.31], [1.58, 3.66, 29.32], [-0.64, 10.24, 28.36], [-0.52, 10.33, 26.35], [-0.02, 11.78, 36.14], [-2.23, 5.78, 35.27], [-0.6, 6.07, 34.28], [-0.6, 6.07, 32.31], [-0.59, 6.08, 30.31], [-0.08, 11.75, 29.33], [-2.29, 5.74, 28.43], [-2.15, 5.7, 26.39], [1.09, 6.39, 36.14], [2.73, 6.68, 35.27], [-3.36, 6.96, 34.28], [-3.36, 6.97, 32.31], [-3.36, 6.97, 30.3], [1.03, 6.35, 29.33], [2.65, 6.64, 28.31], [2.49, 6.8, 26.28], [-0.57, 1.9, 36.14], [1.08, 2.19, 35.27], [-1.15, 8.76, 34.28], [-1.15, 8.76, 32.31], [-1.16, 8.78, 30.3], [-0.63, 1.87, 29.33], [1.0, 2.14, 28.35], [1.2, 1.98, 26.35], [0.54, 9.09, 36.14], [-1.68, 3.09, 35.27], [-0.05, 3.37, 34.28], [-0.05, 3.37, 32.31], [-0.04, 3.37, 30.3], [0.48, 9.06, 29.36], [-1.75, 3.05, 28.43], [-1.82, 3.11, 26.25], [-1.12, 4.6, 36.14], [0.52, 4.89, 35.27], [2.15, 5.17, 34.28], [2.15, 5.17, 32.31], [2.15, 5.17, 30.29], [-1.17, 4.55, 29.36], [0.46, 4.84, 28.34], [0.42, 4.64, 26.33], [-1.67, 7.29, 36.14], [-0.03, 7.58, 35.27], [1.6, 7.86, 34.28], [1.6, 7.86, 32.31], [1.61, 7.86, 30.31], [-1.72, 7.26, 29.36], [-0.09, 7.54, 28.44], [-0.06, 7.54, 26.37]], "largest_force_eV_per_A": 0.068}, "notes_on_the_results": {"warnings": ["The slab of CaUO₄ carries a field, by which its levels are put 0.13 eV lower at the interface than in its middle. The values are less sure for that."]}, "run_times": ["structure search with the learned potential PET-MAD and D3 (128 atoms): 302 s on 16 vCPUs (AMD EPYC).", "r²SCAN+rVV10 potentials and edges of a bulk crystal in our DFT code (6 atoms): 7 s on 16 vCPUs (AMD EPYC).", "HSE06 band edges of a bulk crystal in our DFT code (6 atoms): 53 s on 16 vCPUs (AMD EPYC).", "r²SCAN+rVV10 relaxation of a slab in our DFT code, 3 runs (72 to 128 atoms): 929 to 9,045 s each on 16 vCPUs (AMD EPYC, Intel Xeon).", "r²SCAN+rVV10 single point of a slab in our DFT code, 2 runs (72 to 128 atoms): 408 to 9,410 s each on 16 vCPUs (AMD EPYC, Intel Xeon).", "r²SCAN+rVV10 relaxation of a slab in our DFT code (56 atoms): 106 s on 16 vCPUs (Intel Xeon).", "r²SCAN+rVV10 single point of a slab in our DFT code (56 atoms): 187 s on 16 vCPUs (Intel Xeon)."]}